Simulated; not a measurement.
{"formula": "SrPtGa2", "space_group": "Cmcm", "property": "Bader charges", "method": {"name": "r²SCAN, with Bader's analysis of the density", "program": "our DFT code", "known_error": "In our tests on over 100 crystals, our DFT code's and VASP's mean charges of an element differed by 0.01 e in the median, and by about 0.3 e at most, in perchlorates, where our DFT code's match a calculation with all the electrons."}, "notes": ["Sites are numbered by element in the order of the structure's list, and are given only where an element's atoms differ by 0.05 e or more.", "A Bader charge is not an oxidation state: in a salt it's usually smaller, and in an alloy it also counts how the atoms share the space.", "Our own script averages the atoms' charges, and gives any maximum of the density on a bond between two like atoms of a non-metal or metalloid to those atoms.", "Electrons between the atoms, as in an electride, count as an atom's unless the density has a maximum there.", "The values leave out spin–orbit coupling."], "values": {"mean_charges_e": {"Sr": 1.41, "Pt": -1.46, "Ga": 0.03}, "charges_of_unlike_sites_e": {"Ga1": -0.42, "Ga2": 0.47}, "mean_basin_volumes_Å3": {"Sr": 18.9, "Pt": 27.6, "Ga": 20.4}}, "structure": {"cell": {"a": 4.454, "b": 17.913, "c": 4.38}, "sites": [["Sr", "4c", 0, 0.1078, 0.25], ["Pt", "4c", 0, 0.3224, 0.25], ["Ga", "4c", 0, 0.4624, 0.25], ["Ga", "4c", 0, 0.751, 0.25]], "relaxed_in": "r²SCAN", "starting_structure": "a guess, made by putting other elements into another crystal's structure, and relaxing or resizing it with learned potentials"}, "ground_state": {"method": "r²SCAN", "program": "our DFT code", "energy_above_hull_meV_per_atom": 0, "magnetic_order": "none"}, "run_times": {"this_property": ["Our DFT code, r²SCAN single point with Bader charges (8 atoms, 512 k-points): 39 s on 4 vCPUs (AMD EPYC)."]}}